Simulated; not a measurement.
{"material": "P4₁2₁2 SiO₂(101) on C2/c Ta₂O₅(100)", "family": "junctions of semiconductors and insulators", "design": {"substrate": "Ta2O5", "film": "SiO2 P4_12_12", "fit": 1}, "method": "One abrupt interface between two stoichiometric slabs in vacuum, at 0 K, with the film strained to the substrate. Indices are on the axes of each space group's standard setting. Each crystal was relaxed beforehand in r²SCAN+rVV10 in VASP. The learned potential PET-MAD ranked its faces and endings, and with D3 chose the arrangement, and but for magnetic metals and some other magnets set the film's thinning and inner displacements and each slab's far face, which DFT holds as they are. r²SCAN+rVV10 in our DFT code (PAW, 480 eV, dipole correction) relaxed up to 6 Å on each side of the interface, and the same atoms of each slab alone, for up to three pairs of endings. The values are those of the pair with the highest work of separation less the cost of its two cuts, which is the potential's less what the bare slabs gain in DFT. That pair's bare film is then compared, by its shape, with a table, made once beforehand, of the substrates that this library's calculations relaxed for the same cut of its face. Here the most like of them lies clearly above the lowest in a cell that tiles this one, of those with no more paired anions. So the film is also started from that lowest slab, strained to fit, and relaxed and run in the same way as the search's. It ends 0.24 J/m² lower, so the work of separation, the film's bare levels and the dipole are that film's. The field that carries the film's band edges to the interface in the joined cell is still fitted with the search's own film. Band edges are those of the unstrained bulk crystals in HSE06, plus any spin–orbit shift, lined up by the atoms' potentials in each slab's middle, and followed to the interface along any field there. The spin–orbit shifts of Ta₂O₅ are from r²SCAN in VASP.", "check_against_measurements": {"summary": "The valence offsets were compared with published measurements on 103 pairs, whatever face was measured, and the conduction offsets on 40, many of them derived from measured gaps. They were 0.91 and 0.93 eV off (root mean square). Half of the valence offsets were within 0.38 eV, but 19 missed by over 1 eV, and the worst by 3.9 eV. Sorted afterwards, those with a face that is said to be made neutral by a partly filled plane, or with a warning of a field, did no better than predicting no change, and those with a gap of over 6 eV were about 1.2 eV off. The work and the dipole are unchecked. About a fifth of the library was added after this comparison: most of its magnets, ordered alloys and semimetals, every crystal of over 24 atoms, and those with Pr, Nd or a noble gas.", "properties": {"valence offset": {"bar": "missed, with a mean error in a change of 0.92 eV, against a bar of 0.35 and 1.76 for predicting no change", "least_change_taken_as_resolved": "0.95 eV"}, "conduction offset": {"bar": "missed, with a mean error in a change of 0.70 eV, against a bar of 0.35 and 1.42 for predicting no change", "least_change_taken_as_resolved": "0.95 eV"}}}, "known_limit": "Our DFT code often warns that a k-mesh, which is shifted off Γ, lacks the crystal's symmetry. For 107 bulk crystals with that warning, the HSE06 gaps were within 0.1 eV of VASP's. Its effect on the slabs is untested.", "warnings": ["This is the B form of Ta₂O₅, which is made under pressure, and not the form of usual films.", "Nothing tests how far the two crystals would react in time, or whether this interface could be grown. Other faces, endings or oxygen contents can give very different values."], "caution": "Some of these results are doubtful; see the notes after them.", "substrate": {"formula": "Ta2O5", "space_group": "C2/c", "lattice_lengths_A": [12.798, 4.838, 5.511], "face": "(100)", "cells_in_the_ending": 1, "outer_planes_before_relaxing": "O₂, Ta₂ at 0.8 Å, O₂ at 1.2 Å, O₂ at 2.5 Å", "on_the_relaxed_bare_face": "each element's outermost atom lies at a depth of 0.0 Å for O and 0.8 Å for Ta", "hse06_gap_eV": 4.66, "r2scan_rvv10_gap_without_spin_orbit_coupling_eV": 3.68, "spin_orbit_coupling_included": true, "bare_ionisation_energy_eV": 8.86, "bare_electron_affinity_eV": 4.2}, "film": {"formula": "SiO2", "space_group": "P4_12_12", "lattice_lengths_A": [4.954, 4.954, 6.855], "face": "(101)", "cells_in_the_ending": 1, "outer_planes_before_relaxing": "O, SiO at 1.5 Å, SiO₂ at 2.0 Å, SiO₂ at 2.5 Å", "on_the_relaxed_bare_face": "each element's outermost atom lies at a depth of 0.0 Å for O and 0.7 Å for Si", "note": "The lattice lengths are the unstrained crystal's, and the bare levels the strained film's.", "hse06_gap_eV": 7.56, "r2scan_rvv10_gap_without_spin_orbit_coupling_eV": 6.27, "spin_orbit_coupling_included": false, "bare_ionisation_energy_eV": 8.81, "bare_electron_affinity_eV": 1.26}, "fit": "2 cells of SiO₂(101) on 3 of Ta₂O₅(100), with [010] along [010], in 80.0 Å² and 246 atoms; the film is strained by −2.3% and −2.3% in the plane and −0.6% along its normal", "values": {"valence_offset_eV": -0.49, "conduction_offset_eV": 2.4, "work_of_separation_J_per_m2": 2.03, "shortest_distance_across_A": 1.64, "interface_dipole_eV": -0.55, "alignment": "straddling (type I), with the lower conduction edge in Ta₂O₅ and the higher valence edge in Ta₂O₅"}, "standard_errors": {}, "definitions": {"valence_offset_eV": "The film's valence edge less the substrate's.", "conduction_offset_eV": "The film's conduction edge less the substrate's.", "work_of_separation_J_per_m2": "The energy to part the interface into two relaxed slabs, with the film still strained.", "shortest_distance_across_A": "The shortest distance between an atom of the substrate and one of the film.", "interface_dipole_eV": "How far joining raises the film's levels against the substrate's, from where a common vacuum level puts them."}, "search": ["the learned potential PET-MAD, with D3's dispersion, relaxed 32 placings, and has a work of separation of 2.21 J/m² for this one, against its own bare slabs", "Ta₂O₅ ends, before relaxing and in one cell of its face, in O₂, Ta₂ at 0.8 Å, O₂ at 1.2 Å, O₂ at 2.5 Å", "SiO₂ ends, before relaxing and in one cell of its face, in O, SiO at 1.5 Å, SiO₂ at 2.0 Å, SiO₂ at 2.5 Å", "SiO₂ is chiral, and the search may have laid it in either hand"], "other_endings": [], "bonding": "shortest distance across 1.64 Å (Si–O, the film's atom first); contacts within 1.17 times their covalent radii and 0.7 Å of both atoms' shortest: Si–O 2.5 per nm² at 1.64 Å, O–Ta 2.5 per nm² at 1.92 Å", "structure": {"cell_A": [[4.838, 0.0, 0.0], [0.0, 16.533, 0.0], [0.0, 0.0, 51.84]], "symbols": "O O Ta Ta O O O O O O Ta Ta O O O O Ta Ta O O O O O O Ta Ta O O O O Ta Ta O O O O O O Ta Ta O O O O Ta Ta O O O O O O Ta Ta O O O O Ta Ta O O O O O O Ta Ta O O O O Ta Ta O O O O O O Ta Ta O O O O Ta Ta O O O O O O Ta Ta O O O O Ta Ta O O O O O O Ta Ta O O O O Ta Ta O O O O O O Ta Ta O O O Si O O Si O O Si O O Si O O Si O O Si O O Si O O Si O O Si O O Si O O Si O O Si O O Si O O Si O O Si O O Si O O Si O O Si O O Si O O Si O O Si O O Si O O Si O O Si O O Si O O Si O O Si O O Si O O Si O O Si O O Si O O Si O O Si O O Si O O Si O O Si O O Si O O Si O O Si O O Si O", "substrate_atoms": 126, "positions_from_the_learned_potential_A": [[0.14, 5.14, 6.81], [4.69, 2.39, 6.81], [1.07, 3.65, 7.62], [3.75, 0.89, 7.62], [2.27, 2.12, 7.62], [2.56, 4.88, 7.62], [4.34, 0.99, 9.41], [0.49, 3.74, 9.41], [2.7, 2.86, 10.75], [2.14, 0.11, 10.75], [3.64, 1.34, 11.15], [1.2, 4.09, 11.15], [4.49, 5.05, 11.96], [0.35, 2.29, 11.96], [2.77, 1.22, 13.06], [2.07, 3.98, 13.06], [3.61, 4.94, 13.88], [1.23, 2.19, 13.88], [4.56, 3.41, 14.27], [0.27, 0.66, 14.27], [1.96, 2.55, 15.61], [2.88, 5.3, 15.61], [0.27, 4.44, 16.96], [4.56, 1.68, 16.96], [1.23, 2.91, 17.34], [3.61, 0.15, 17.34], [2.07, 1.12, 18.16], [2.77, 3.88, 18.16], [0.36, 2.8, 19.26], [4.48, 0.04, 19.29], [1.17, 1.0, 20.13], [3.63, 3.74, 20.01], [2.16, 5.0, 20.46], [2.73, 2.22, 20.46], [4.48, 4.21, 21.68], [0.56, 1.34, 21.85], [2.44, 0.23, 23.42], [2.19, 3.32, 23.08], [3.92, 4.31, 23.44], [1.35, 1.82, 23.64], [4.51, 2.61, 24.12], [0.41, 5.29, 24.28], [0.14, 10.65, 6.81], [4.69, 7.9, 6.81], [1.07, 9.16, 7.62], [3.75, 6.4, 7.62], [2.27, 7.63, 7.62], [2.56, 10.39, 7.62], [4.34, 6.5, 9.41], [0.49, 9.25, 9.41], [2.7, 8.37, 10.75], [2.14, 5.62, 10.75], [3.64, 6.85, 11.15], [1.2, 9.61, 11.15], [4.49, 10.56, 11.96], [0.35, 7.8, 11.96], [2.77, 6.73, 13.06], [2.07, 9.49, 13.06], [3.61, 10.45, 13.88], [1.23, 7.7, 13.88], [4.56, 8.93, 14.27], [0.27, 6.17, 14.27], [1.96, 8.06, 15.61], [2.88, 10.81, 15.61], [0.27, 9.95, 16.96], [4.56, 7.19, 16.96], [1.23, 8.42, 17.34], [3.61, 5.66, 17.34], [2.07, 6.63, 18.16], [2.77, 9.39, 18.16], [0.35, 8.31, 19.28], [4.5, 5.57, 19.24], [1.2, 6.52, 20.09], [3.66, 9.27, 20.13], [2.12, 10.49, 20.47], [2.71, 7.73, 20.47], [4.29, 9.58, 21.85], [0.54, 6.87, 21.88], [2.8, 5.89, 23.6], [2.33, 8.51, 23.4], [3.48, 10.05, 23.63], [1.27, 6.96, 23.61], [0.19, 7.8, 25.03], [0.32, 10.85, 24.18], [0.14, 16.16, 6.81], [4.69, 13.41, 6.81], [1.07, 14.67, 7.62], [3.75, 11.91, 7.62], [2.27, 13.14, 7.62], [2.56, 15.9, 7.62], [4.34, 12.01, 9.41], [0.49, 14.76, 9.41], [2.7, 13.89, 10.75], [2.14, 11.13, 10.75], [3.64, 12.36, 11.15], [1.2, 15.12, 11.15], [4.49, 16.07, 11.96], [0.35, 13.31, 11.96], [2.77, 12.24, 13.06], [2.07, 15.0, 13.06], [3.61, 15.97, 13.88], [1.23, 13.21, 13.88], [4.56, 14.44, 14.27], [0.27, 11.68, 14.27], [1.96, 13.57, 15.61], [2.88, 16.33, 15.61], [0.27, 15.46, 16.96], [4.56, 12.7, 16.96], [1.23, 13.93, 17.34], [3.61, 11.17, 17.34], [2.07, 12.14, 18.16], [2.77, 14.9, 18.16], [0.33, 13.83, 19.26], [4.48, 11.06, 19.26], [1.21, 12.02, 20.03], [3.64, 14.8, 20.1], [2.12, 15.99, 20.47], [2.68, 13.27, 20.47], [4.26, 15.14, 21.9], [0.38, 12.46, 21.72], [2.64, 11.57, 23.12], [2.01, 14.14, 23.66], [3.52, 15.21, 23.64], [0.91, 12.54, 23.49], [4.4, 13.54, 24.27], [4.51, 16.05, 25.12], [0.14, 5.84, 45.03], [0.4, 4.85, 43.89], [0.01, 3.2, 44.02], [1.97, 4.69, 43.39], [2.05, 8.53, 43.09], [0.54, 8.92, 43.22], [3.0, 9.77, 43.25], [4.52, 10.33, 42.99], [4.41, 5.27, 42.48], [2.55, 7.17, 42.6], [2.85, 5.52, 42.37], [4.69, 2.46, 41.44], [2.33, 5.23, 40.87], [0.07, 10.21, 39.91], [4.53, 8.64, 39.94], [1.62, 10.38, 39.48], [1.88, 5.72, 39.42], [0.33, 6.16, 39.36], [2.75, 6.99, 38.95], [4.3, 7.43, 38.89], [4.04, 2.77, 38.84], [2.11, 4.5, 38.4], [2.49, 2.94, 38.41], [4.69, 7.94, 37.41], [2.26, 2.38, 36.91], [0.08, 7.37, 35.92], [4.53, 5.81, 35.93], [1.62, 7.54, 35.49], [1.88, 2.88, 35.43], [0.33, 3.32, 35.37], [2.75, 4.16, 34.96], [4.3, 4.59, 34.9], [4.04, 8.2, 34.84], [2.11, 9.93, 34.4], [2.49, 8.37, 34.41], [4.69, 5.1, 33.42], [2.26, 7.81, 32.92], [0.08, 4.54, 31.92], [4.53, 2.98, 31.93], [1.62, 4.71, 31.5], [1.88, 8.31, 31.44], [0.33, 8.75, 31.38], [2.75, 9.59, 30.97], [4.3, 10.03, 30.91], [4.04, 5.36, 30.85], [2.1, 7.1, 30.41], [2.5, 5.54, 30.39], [4.8, 10.48, 29.47], [2.41, 5.13, 28.83], [0.45, 10.17, 27.98], [0.08, 8.67, 27.54], [2.03, 10.45, 27.87], [2.22, 5.65, 27.29], [0.7, 6.15, 27.11], [3.13, 6.89, 26.78], [4.66, 7.4, 26.58], [4.24, 2.58, 26.89], [2.5, 4.36, 26.33], [2.66, 2.77, 26.63], [2.86, 10.08, 25.45], [0.14, 14.11, 45.03], [0.4, 13.11, 43.89], [0.01, 11.47, 44.02], [1.97, 12.96, 43.39], [2.05, 0.27, 43.09], [0.54, 0.65, 43.22], [3.0, 1.5, 43.25], [4.52, 2.07, 42.99], [4.41, 13.53, 42.48], [2.55, 15.44, 42.6], [2.85, 13.79, 42.37], [4.69, 10.73, 41.44], [2.33, 13.5, 40.87], [0.07, 1.94, 39.91], [4.53, 0.38, 39.94], [1.62, 2.11, 39.48], [1.88, 13.98, 39.42], [0.33, 14.42, 39.36], [2.75, 15.26, 38.95], [4.3, 15.7, 38.89], [4.04, 11.03, 38.84], [2.11, 12.77, 38.4], [2.49, 11.21, 38.41], [4.69, 16.2, 37.41], [2.26, 10.64, 36.91], [0.08, 15.64, 35.92], [4.53, 14.08, 35.93], [1.62, 15.81, 35.49], [1.88, 11.15, 35.43], [0.33, 11.59, 35.37], [2.75, 12.42, 34.96], [4.3, 12.86, 34.9], [4.04, 16.46, 34.84], [2.11, 1.67, 34.4], [2.49, 0.1, 34.41], [4.69, 13.37, 33.42], [2.26, 16.07, 32.92], [0.08, 12.8, 31.92], [4.53, 11.24, 31.93], [1.62, 12.98, 31.5], [1.88, 0.05, 31.44], [0.33, 0.49, 31.38], [2.75, 1.32, 30.97], [4.3, 1.76, 30.91], [4.04, 13.63, 30.85], [2.11, 15.37, 30.41], [2.49, 13.8, 30.4], [4.64, 2.23, 29.43], [2.27, 13.32, 28.86], [0.3, 1.79, 27.97], [0.11, 0.21, 27.7], [1.84, 2.27, 27.93], [2.04, 13.83, 27.33], [0.53, 14.28, 27.05], [2.95, 15.12, 26.99], [4.48, 15.58, 26.69], [4.47, 11.26, 27.1], [2.33, 12.58, 26.33], [2.92, 11.1, 26.68], [2.05, 1.91, 25.43]], "relaxed_positions_A": [[0.14, 5.14, 6.81], [4.69, 2.39, 6.81], [1.07, 3.65, 7.62], [3.75, 0.89, 7.62], [2.27, 2.12, 7.62], [2.56, 4.88, 7.62], [4.34, 0.99, 9.41], [0.49, 3.74, 9.41], [2.7, 2.86, 10.75], [2.14, 0.11, 10.75], [3.64, 1.34, 11.15], [1.2, 4.09, 11.15], [4.49, 5.05, 11.96], [0.35, 2.29, 11.96], [2.77, 1.22, 13.06], [2.07, 3.98, 13.06], [3.61, 4.94, 13.88], [1.23, 2.19, 13.88], [4.56, 3.41, 14.27], [0.27, 0.66, 14.27], [1.96, 2.55, 15.61], [2.88, 5.3, 15.61], [0.27, 4.44, 16.96], [4.56, 1.68, 16.96], [1.23, 2.91, 17.34], [3.61, 0.15, 17.34], [2.07, 1.12, 18.16], [2.77, 3.88, 18.16], [0.36, 2.8, 19.26], [4.48, 0.05, 19.29], [1.17, 1.01, 20.13], [3.64, 3.76, 20.02], [2.16, 5.01, 20.47], [2.72, 2.23, 20.46], [4.48, 4.2, 21.7], [0.55, 1.33, 21.86], [2.44, 0.21, 23.42], [2.19, 3.29, 23.07], [3.9, 4.29, 23.45], [1.34, 1.8, 23.65], [4.51, 2.6, 24.14], [0.39, 5.29, 24.28], [0.14, 10.65, 6.81], [4.69, 7.9, 6.81], [1.07, 9.16, 7.62], [3.75, 6.4, 7.62], [2.27, 7.63, 7.62], [2.56, 10.39, 7.62], [4.34, 6.5, 9.41], [0.49, 9.25, 9.41], [2.7, 8.37, 10.75], [2.14, 5.62, 10.75], [3.64, 6.85, 11.15], [1.2, 9.61, 11.15], [4.49, 10.56, 11.96], [0.35, 7.8, 11.96], [2.77, 6.73, 13.06], [2.07, 9.49, 13.06], [3.61, 10.45, 13.88], [1.23, 7.7, 13.88], [4.56, 8.93, 14.27], [0.27, 6.17, 14.27], [1.96, 8.06, 15.61], [2.88, 10.81, 15.61], [0.27, 9.95, 16.96], [4.56, 7.19, 16.96], [1.23, 8.42, 17.34], [3.61, 5.66, 17.34], [2.07, 6.63, 18.16], [2.77, 9.39, 18.16], [0.35, 8.31, 19.28], [4.5, 5.57, 19.25], [1.2, 6.53, 20.08], [3.67, 9.28, 20.13], [2.13, 10.51, 20.47], [2.7, 7.74, 20.47], [4.3, 9.57, 21.86], [0.52, 6.87, 21.87], [2.77, 5.87, 23.58], [2.33, 8.5, 23.4], [3.49, 10.03, 23.64], [1.26, 6.95, 23.6], [0.16, 7.81, 25.02], [0.31, 10.85, 24.19], [0.14, 16.16, 6.81], [4.69, 13.41, 6.81], [1.07, 14.67, 7.62], [3.75, 11.91, 7.62], [2.27, 13.14, 7.62], [2.56, 15.9, 7.62], [4.34, 12.01, 9.41], [0.49, 14.76, 9.41], [2.7, 13.89, 10.75], [2.14, 11.13, 10.75], [3.64, 12.36, 11.15], [1.2, 15.12, 11.15], [4.49, 16.07, 11.96], [0.35, 13.31, 11.96], [2.77, 12.24, 13.06], [2.07, 15.0, 13.06], [3.61, 15.97, 13.88], [1.23, 13.21, 13.88], [4.56, 14.44, 14.27], [0.27, 11.68, 14.27], [1.96, 13.57, 15.61], [2.88, 16.33, 15.61], [0.27, 15.46, 16.96], [4.56, 12.7, 16.96], [1.23, 13.93, 17.34], [3.61, 11.17, 17.34], [2.07, 12.14, 18.16], [2.77, 14.9, 18.16], [0.34, 13.84, 19.26], [4.48, 11.07, 19.27], [1.2, 12.03, 20.04], [3.64, 14.8, 20.1], [2.13, 16.0, 20.47], [2.68, 13.28, 20.47], [4.28, 15.14, 21.89], [0.38, 12.44, 21.73], [2.64, 11.54, 23.11], [2.03, 14.12, 23.64], [3.53, 15.21, 23.62], [0.92, 12.53, 23.51], [4.41, 13.55, 24.29], [4.55, 16.06, 25.1], [0.14, 5.85, 45.02], [0.4, 4.85, 43.88], [0.01, 3.21, 44.01], [1.97, 4.7, 43.38], [2.05, 8.54, 43.08], [0.54, 8.92, 43.21], [3.0, 9.77, 43.23], [4.52, 10.34, 42.97], [4.41, 5.27, 42.47], [2.55, 7.17, 42.59], [2.85, 5.53, 42.35], [4.69, 2.47, 41.42], [2.33, 5.24, 40.86], [0.07, 10.22, 39.9], [4.53, 8.65, 39.93], [1.62, 10.38, 39.47], [1.88, 5.72, 39.41], [0.33, 6.16, 39.35], [2.75, 7.0, 38.94], [4.3, 7.43, 38.88], [4.04, 2.77, 38.82], [2.11, 4.51, 38.38], [2.49, 2.94, 38.4], [4.69, 7.94, 37.4], [2.26, 2.38, 36.9], [0.08, 7.38, 35.9], [4.53, 5.82, 35.91], [1.62, 7.55, 35.48], [1.88, 2.89, 35.42], [0.33, 3.33, 35.36], [2.75, 4.16, 34.95], [4.3, 4.6, 34.89], [4.04, 8.2, 34.83], [2.11, 9.94, 34.39], [2.49, 8.37, 34.4], [4.69, 5.11, 33.4], [2.26, 7.81, 32.91], [0.08, 4.54, 31.91], [4.53, 2.98, 31.92], [1.62, 4.71, 31.48], [1.88, 8.32, 31.43], [0.33, 8.76, 31.36], [2.75, 9.59, 30.96], [4.3, 10.03, 30.9], [4.04, 5.37, 30.84], [2.1, 7.11, 30.4], [2.5, 5.55, 30.38], [4.79, 10.49, 29.46], [2.41, 5.13, 28.81], [0.45, 10.18, 27.97], [0.07, 8.68, 27.53], [2.03, 10.46, 27.87], [2.21, 5.65, 27.28], [0.7, 6.16, 27.1], [3.12, 6.89, 26.77], [4.65, 7.41, 26.57], [4.25, 2.6, 26.88], [2.49, 4.37, 26.31], [2.67, 2.78, 26.63], [2.85, 10.07, 25.45], [0.14, 14.12, 45.02], [0.4, 13.12, 43.88], [0.01, 11.47, 44.01], [1.97, 12.96, 43.38], [2.05, 0.27, 43.08], [0.54, 0.66, 43.21], [3.0, 1.51, 43.23], [4.52, 2.07, 42.97], [4.41, 13.54, 42.47], [2.55, 15.44, 42.59], [2.85, 13.8, 42.35], [4.69, 10.73, 41.42], [2.33, 13.5, 40.86], [0.07, 1.95, 39.9], [4.53, 0.38, 39.93], [1.62, 2.12, 39.47], [1.88, 13.99, 39.41], [0.33, 14.43, 39.35], [2.75, 15.26, 38.94], [4.3, 15.7, 38.88], [4.04, 11.04, 38.82], [2.11, 12.77, 38.38], [2.49, 11.21, 38.4], [4.69, 16.21, 37.4], [2.26, 10.65, 36.9], [0.08, 15.64, 35.9], [4.53, 14.08, 35.91], [1.62, 15.82, 35.48], [1.88, 11.15, 35.42], [0.33, 11.59, 35.36], [2.75, 12.43, 34.95], [4.3, 12.87, 34.89], [4.04, 16.47, 34.83], [2.11, 1.67, 34.39], [2.49, 0.11, 34.4], [4.69, 13.37, 33.4], [2.26, 16.08, 32.91], [0.08, 12.81, 31.91], [4.53, 11.25, 31.92], [1.62, 12.98, 31.48], [1.88, 0.05, 31.43], [0.33, 0.49, 31.36], [2.75, 1.32, 30.96], [4.3, 1.76, 30.9], [4.04, 13.63, 30.84], [2.1, 15.37, 30.4], [2.49, 13.81, 30.39], [4.64, 2.24, 29.42], [2.28, 13.33, 28.85], [0.3, 1.8, 27.96], [0.11, 0.23, 27.68], [1.84, 2.28, 27.92], [2.05, 13.84, 27.32], [0.54, 14.29, 27.04], [2.96, 15.12, 26.94], [4.49, 15.59, 26.66], [4.47, 11.26, 27.09], [2.33, 12.58, 26.31], [2.92, 11.1, 26.67], [2.07, 1.9, 25.43]], "largest_force_eV_per_A": 0.031}, "notes_on_the_results": {"warnings": ["Alone, the slab of SiO₂ has states deep in its gap, as a face that isn't fully reconstructed does. Its bare levels, the dipole and the work may therefore be far from a real surface's, and so may the line-up where the crystals hardly bond.", "The crystals have begun to react or mix, and the values include that. These atoms have lost at least half of their shortest bonds to their own crystal, and are bonded to the other: 2 O of Ta₂O₅ (from Ta to Si).", "Alone, the slab of SiO₂ has rearranged, moving an atom of O by 2.7 Å. Its bare levels are that slab's, and the work is measured against it.", "The joined cell is the search's own, and wasn't started again from the lower bare film, so it may not be the lowest. A lower one would have a higher work, and could have another line-up and dipole.", "The comparison with measurements had each search's own bare slabs and joined cell, so it doesn't test a work that is found this way."]}, "run_times": ["structure search with the learned potential PET-MAD and D3 (246 atoms): 570 s on 16 vCPUs (Intel Xeon).", "r²SCAN+rVV10 potentials and edges of a bulk crystal in our DFT code, 2 runs (12 to 14 atoms): 4 to 9 s each on 16 vCPUs (AMD EPYC, Intel Xeon).", "HSE06 band edges of a bulk crystal in our DFT code, 2 runs (12 to 14 atoms): 8 to 10 s each on 16 vCPUs (AMD EPYC).", "r²SCAN+rVV10 relaxation of a slab in our DFT code, 3 runs (120 to 246 atoms): 138 to 497 s each on 16 vCPUs (AMD EPYC).", "r²SCAN+rVV10 single point of a slab in our DFT code, 3 runs (120 to 246 atoms): 73 to 451 s each on 16 vCPUs (AMD EPYC, Intel Xeon).", "r²SCAN+rVV10 relaxation of the film that starts from the table's slab in our DFT code (120 atoms): 211 s on 16 vCPUs (Intel Xeon).", "r²SCAN+rVV10 single point of the film that starts from the table's slab in our DFT code (120 atoms): 161 s on 16 vCPUs (Intel Xeon).", "HSE06 band edges of Ta₂O₅, at listed points and over the zone, in our DFT code (14 atoms): 20 s on 16 vCPUs (AMD EPYC).", "HSE06 band edges of SiO₂, at listed points and over the zone, in our DFT code (12 atoms): 13 s on 16 vCPUs (AMD EPYC)."]}